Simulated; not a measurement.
{"formula": "Zr6PdGe2", "space_group": "P-62m", "property": "orbital make-up of the electronic states", "method": {"name": "r²SCAN, with Löwdin's projections of the states", "program": "our DFT code", "known_error": "In our tests on 61 crystals, our DFT code and VASP agreed within 0.05 eV on a centre and 1 point on a share nine times in ten, but another choice of orbitals often changes a share by 10 to 60% of itself, and typically moves a centre by 0.1 eV, or by 0.3 for an early metal's d and 0.7 for a metal's p."}, "notes": ["Our DFT code projects the states on free atoms' orbitals, made orthogonal by Löwdin's method, and our own script averages over energy, so counts and shares are approximate.", "A shell's centre is the mean energy of the middle 80% of its filled states, over all its element's atoms, and its marks are the means around their 10% and 90% points. Its count includes its share of the bonds, so a formally empty shell has one too.", "Energies are from the Fermi level, and states are counted down to −12 eV, or −17 for Zr 4d, Ge 4s and Ge 4p. A shell may have gaps between its marks, so its centre is a mean and needn't be a level. Weight in a distant band can pull a mark far out, and the centre too.", "Densities of states are of both spins, and are converged to about 5%, except beside narrow peaks and in dips. Those at the Fermi level are averaged over about 0.1 eV, so beside a steep edge they take in its tail.", "The rest of the states lies in shells that aren't named, such as most elements' outer s, or in no orbital, as between the atoms. Most metals' empty p shells aren't projected on, so their neighbours' counts and shares take in part of that weight."], "structure": {"cell": {"a": 7.634, "c": 3.629}, "sites": [["Zr", "3f", 0.4112, 0, 0], ["Zr", "3g", 0.7379, 0, 0.5], ["Pd", "1a", 0, 0, 0], ["Ge", "2d", "1/3", "2/3", 0.5]], "relaxed_in": "r²SCAN", "starting_structure": "a guess, made by putting other elements into a known structure and scaling its cell"}, "values": {"filled_shells": {"Zr 4d": {"electrons_per_atom": 3.0, "centre_eV": -1.52, "lower_mark_eV": -4.5, "upper_mark_eV": -0.2}, "Pd 4d": {"electrons_per_atom": 9.0, "centre_eV": -4.27, "lower_mark_eV": -4.7, "upper_mark_eV": -3.3}, "Ge 4s": {"electrons_per_atom": 1.4, "centre_eV": -8.66, "lower_mark_eV": -9.3, "upper_mark_eV": -6.4}, "Ge 4p": {"electrons_per_atom": 3.1, "centre_eV": -2.57, "lower_mark_eV": -4.1, "upper_mark_eV": -0.8}}, "states_at_the_fermi_level_per_eV_per_atom": 0.87, "mean_states_per_eV_per_atom_in_ranges_from_the_fermi_level": {"−1.5 to 0 eV": 1.04, "−0.3 to 0 eV": 1.22, "0 to 0.3 eV": 0.72, "0 to 1.5 eV": 0.64}, "shares_at_the_fermi_level_percent": {"Zr 4d": 79, "Ge 4p": 3, "Pd 4d": 2, "the rest": 15}, "states_at_the_fermi_level_per_eV_per_atom_of_its_element": {"Zr 4d": 1.03, "Pd 4d": 0.18, "Ge 4s": 0.008, "Ge 4p": 0.13}}, "ground_state": {"method": "r²SCAN", "program": "our DFT code", "energy_above_hull_meV_per_atom": 71, "magnetic_order": "none"}, "notes_on_the_results": {"notes": ["Within 1.5 eV of the Fermi level the density of states, per eV and atom and averaged over about 0.1 eV, is highest (1.45) at −0.70 eV. It stays above half of that from −1.28 to +0.08 eV. Within 1.5 eV of the Fermi level it is lowest (0.31) at −1.45 eV."]}, "run_times": {"this_property": ["Our DFT code, r²SCAN single point with density of states (9 atoms, 360 k-points, 1,800-point k-mesh for the density of states): 26 s on 16 vCPUs (AMD EPYC)."]}}